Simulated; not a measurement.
{"formula": "Mg3Ta6O11", "space_group": "P-3m1", "property": "Bader charges", "method": {"name": "r²SCAN, with Bader's analysis of the density", "program": "our DFT code", "known_error": "In our tests on over 100 crystals, our DFT code's and VASP's mean charges of an element differed by 0.01 e in the median, and by about 0.3 e at most, in perchlorates, where our DFT code's match a calculation with all the electrons."}, "notes": ["Sites are numbered by element in the order of the structure's list, and are given only where an element's atoms differ by 0.05 e or more.", "A Bader charge is not an oxidation state: in a salt it's usually smaller, and in an alloy it also counts how the atoms share the space.", "Our own script averages the atoms' charges, and gives any maximum of the density on a bond between two like atoms of a non-metal or metalloid to those atoms.", "The values leave out spin–orbit coupling.", "The remaining notes are on the crystal's structure and ground state.", "With spin–orbit coupling a gap in r²SCAN is usually too narrow, so it needn't be nearer the real one than the gap without."], "structure": {"cell": {"a": 6.043, "c": 7.466}, "sites": [["Mg", "1a", 0, 0, 0], ["Mg", "2d", "1/3", "2/3", 0.0745], ["Ta", "6i", 0.1532, 0.8468, 0.6519], ["O", "2d", "1/3", "2/3", 0.8091], ["O", "3f", 0.5, 0, 0.5], ["O", "6i", 0.1563, 0.8437, 0.1725]], "relaxed_in": "r²SCAN", "starting_structure": "a guess, made by putting other elements into another crystal's structure, and relaxing or resizing it with learned potentials"}, "values": {"mean_charges_e": {"Mg": 1.75, "Ta": 1.75, "O": -1.43}, "charges_of_unlike_sites_e": {"O1": -1.47, "O2": -1.35, "O3": -1.46}, "mean_basin_volumes_Å3": {"Mg": 5.1, "Ta": 11.9, "O": 13.6}}, "ground_state": {"method": "r²SCAN", "program": "our DFT code", "energy_above_hull_meV_per_atom": 6, "magnetic_order": "none"}, "notes_on_the_results": {"notes": ["The remaining notes are on the crystal's structure and ground state.", "At its size, the gap in r²SCAN is typically 20 to 40% too narrow, by our tests, and can be under half the real one."]}, "run_times": {"this_property": ["Our DFT code, r²SCAN single point with Bader charges (20 atoms, 144 k-points): 29 s on 4 vCPUs (Intel Xeon)."]}}